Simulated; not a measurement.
{"material": "Pbca PdSe₂(001) on Fd-3m CoCr₂O₄(100)", "family": "junctions of semiconductors and insulators", "design": {"substrate": "CoCr2O4", "film": "PdSe2", "fit": 1}, "method": "One abrupt interface between two stoichiometric slabs in vacuum, at 0 K, with the film strained to the substrate. Indices are on the axes of each space group's standard setting. Each crystal was relaxed beforehand in r²SCAN+rVV10 in VASP. The learned potential PET-MAD ranked its faces and endings, and with D3 chose the arrangement, and but for magnetic metals and some other magnets set the film's thinning and inner displacements and each slab's far face, which DFT holds as they are. r²SCAN+rVV10 in our DFT code (PAW, 480 eV, dipole correction) relaxed up to 6 Å on each side of the interface, and the same atoms of each slab alone, for up to three pairs of endings. The values are those of the pair with the highest work of separation less the cost of its two cuts, which is the potential's less what the bare slabs gain in DFT. Band edges are those of the unstrained bulk crystals in HSE06, plus any spin–orbit shift, lined up by the atoms' potentials in each slab's middle, and followed to the interface along any field there. The spin–orbit shifts of PdSe₂ are HSE06's own, on that build. They're how far the whole zone's edges move, against the mean potential, when the coupling is turned on.", "check_against_measurements": {"summary": "The valence offsets were compared with published measurements on 103 pairs, whatever face was measured, and the conduction offsets on 40, many of them derived from measured gaps. They were 0.91 and 0.93 eV off (root mean square). Half of the valence offsets were within 0.38 eV, but 19 missed by over 1 eV, and the worst by 3.9 eV. Sorted afterwards, those with a face that is said to be made neutral by a partly filled plane, or with a warning of a field, did no better than predicting no change, and those with a gap of over 6 eV were about 1.2 eV off. The work and the dipole are unchecked. About a fifth of the library was added after this comparison: most of its magnets, ordered alloys and semimetals, every crystal of over 24 atoms, and those with Pr, Nd or a noble gas.", "properties": {"valence offset": {"bar": "missed, with a mean error in a change of 0.92 eV, against a bar of 0.35 and 1.76 for predicting no change", "least_change_taken_as_resolved": "0.95 eV"}, "conduction offset": {"bar": "missed, with a mean error in a change of 0.70 eV, against a bar of 0.35 and 1.42 for predicting no change", "least_change_taken_as_resolved": "0.95 eV"}}}, "known_limit": "Our DFT code often warns that a k-mesh, which is shifted off Γ, lacks the crystal's symmetry. For 107 bulk crystals with that warning, the HSE06 gaps were within 0.1 eV of VASP's. Its effect on the slabs is untested.", "warnings": ["HSE06 can miss a magnet's gap by over 1 eV. It makes those of iron(III)'s and chromium(III)'s oxides too wide, and those of manganese(II)'s compounds too narrow.", "Nothing tests how far the two crystals would react in time, or whether this interface could be grown. Other faces, endings or oxygen contents can give very different values."], "caution": "Some of these results are doubtful; see the notes after them.", "substrate": {"formula": "CoCr2O4", "space_group": "Fd-3m", "lattice_lengths_A": [8.302, 8.302, 8.302], "face": "(100)", "cells_in_the_ending": 1, "outer_planes_before_relaxing": "CrO₂, Co at 1.1 Å, Cr₂O₄ at 2.2 Å (the cut goes through a plane of Cr₂O₄, and leaves it partly filled, with CrO₂)", "on_the_relaxed_bare_face": "each element's outermost atom lies at a depth of 0.0 Å for O, 0.5 Å for Cr and 1.2 Å for Co", "hse06_gap_eV": 3.81, "r2scan_rvv10_gap_without_spin_orbit_coupling_eV": 1.65, "spin_orbit_coupling_included": false, "bare_ionisation_energy_eV": null, "bare_electron_affinity_eV": null}, "film": {"formula": "PdSe2", "space_group": "Pbca", "lattice_lengths_A": [5.777, 5.901, 7.745], "face": "(001)", "cells_in_the_ending": 1, "outer_planes_before_relaxing": "Se₂, Pd₂ at 0.7 Å, Se₂ at 1.4 Å", "on_the_relaxed_bare_face": "each element's outermost atom lies at a depth of 0.0 Å for Se and 0.8 Å for Pd", "note": "The lattice lengths are the unstrained crystal's, and the bare levels the strained film's.", "hse06_gap_eV": 0.6, "r2scan_rvv10_gap_without_spin_orbit_coupling_eV": 0.07, "spin_orbit_coupling_included": true, "bare_ionisation_energy_eV": 5.1, "bare_electron_affinity_eV": 4.5}, "fit": "1 cell of PdSe₂(001) on 1 of CoCr₂O₄(100), with [100] along [011], in 34.5 Å² and 99 atoms; the film is strained by +1.6% and −0.5% in the plane and −1.2% along its normal", "values": {"valence_offset_eV": null, "conduction_offset_eV": null, "work_of_separation_J_per_m2": null, "shortest_distance_across_A": null, "interface_dipole_eV": null, "alignment": null}, "standard_errors": {"work_of_separation_J_per_m2": null, "valence_offset_eV": null, "conduction_offset_eV": null, "interface_dipole_eV": null, "shortest_distance_across_A": null}, "definitions": {"valence_offset_eV": "The film's valence edge less the substrate's.", "conduction_offset_eV": "The film's conduction edge less the substrate's.", "work_of_separation_J_per_m2": "The energy to part the interface into two relaxed slabs, with the film still strained.", "shortest_distance_across_A": "The shortest distance between an atom of the substrate and one of the film.", "interface_dipole_eV": "How far joining raises the film's levels against the substrate's, from where a common vacuum level puts them.", "standard_errors": "Rough allowances for tied endings, a field in a slab, charge in r²SCAN's bands or a semimetal's gap on the k-mesh. They aren't statistical, and leave out the method's own error."}, "search": ["CoCr₂O₄ ends, before relaxing and in one cell of its face, in CrO₂, Co at 1.1 Å, Cr₂O₄ at 2.2 Å (the cut goes through a plane of Cr₂O₄, and leaves it partly filled, with CrO₂)", "PdSe₂ ends, before relaxing and in one cell of its face, in Se₂, Pd₂ at 0.7 Å, Se₂ at 1.4 Å", "the potential has no spin, and was given Zn in place of Co and Ga in place of Cr"], "other_endings": null, "bonding": null, "magnetism": ["bulk CoCr₂O₄ is ferrimagnetic, with 2.6 µB on Co (opposed) and 2.8 µB on Cr and 3.0 µB for each formula unit, which came lowest from 7 collinear starts in VASP's r²SCAN before it was relaxed, by 5 meV for each magnetic atom; longer and non-collinear orders weren't tried, and the real crystal's may differ", "in our DFT code's spheres, which differ from VASP's, its magnetic atoms nearest the interface have 2.2 µB on Co and 2.1 µB on Cr, against 2.2 µB on Co and 2.0 µB on Cr at the bare face; inside the slab they have 2.4 µB on Cr and 2.4 µB on Co", "with spins started as in the bulk, the joined cell has 27.0 µB, and its parts 27.0"], "moments_of_the_structures_atoms_bohr_magnetons": [-0.17, 2.08, -0.12, -2.27, -0.03, -0.04, 2.34, 2.31, -0.04, -0.04, -2.36, -0.04, -0.03, 2.37, 2.38, -0.03, -0.03, -2.38, -0.03, -0.04, 2.42, 2.42, -0.03, -0.03, -2.38, -0.03, -0.03, 2.41, 2.41, -0.03, -0.03, -2.38, -0.03, -0.03, 2.41, 2.41, -0.03, -0.03, -2.38, -0.03, -0.03, 2.4, 2.4, -0.04, -0.03, -2.39, -0.03, -0.03, 2.37, 2.39, -0.05, -0.04, -2.33, -0.03, -0.05, 2.33, 2.38, -0.04, -0.04, -2.21, -0.07, 2.1, -0.14, 0.0, 0.0, 0.0, 0.0, 0.0, 0.0, 0.0, 0.0, 0.0, 0.0, 0.0, 0.0, 0.0, 0.0, 0.0, 0.0, 0.0, 0.0, 0.0, 0.0, 0.0, 0.0, 0.0, 0.0, 0.0, 0.0, 0.0, 0.0, -0.0, -0.0, 0.02, 0.0, 0.0, -0.0, -0.02, -0.0], "structure": {"cell_A": [[5.871, 0.0, 0.0], [0.0, 5.871, 0.0], [0.0, 0.0, 56.0]], "symbols": "O Cr O Co O O Cr Cr O O Co O O Cr Cr O O Co O O Cr Cr O O Co O O Cr Cr O O Co O O Cr Cr O O Co O O Cr Cr O O Co O O Cr Cr O O Co O O Cr Cr O O Co O Cr O Se Se Pd Pd Se Se Se Se Pd Pd Se Se Se Se Pd Pd Se Se Se Se Pd Pd Se Se Se Se Pd Pd Se Se Se Se Pd Pd Se Se", "substrate_atoms": 63, "positions_from_the_learned_potential_A": [[4.26, 0.4, 7.33], [2.86, 1.28, 7.79], [1.46, 2.32, 7.71], [5.34, 0.04, 8.79], [2.88, 4.18, 9.65], [2.97, 1.54, 9.73], [1.4, 2.93, 9.52], [4.27, 2.96, 9.96], [5.75, 1.64, 9.88], [5.77, 4.27, 9.74], [2.92, 5.75, 10.8], [4.53, 2.96, 11.84], [1.3, 2.95, 11.68], [0.02, 4.4, 11.84], [0.01, 1.48, 11.84], [1.33, 5.87, 11.93], [4.55, 5.86, 11.93], [2.85, 2.93, 12.88], [-0.0, 1.34, 13.83], [-0.0, 4.53, 13.83], [4.4, -0.0, 13.92], [1.47, -0.0, 13.92], [2.94, 4.53, 14.01], [2.94, 1.34, 14.01], [-0.0, 2.94, 14.95], [1.6, -0.0, 15.9], [4.27, -0.0, 15.9], [2.94, 1.47, 15.99], [2.94, 4.4, 15.99], [4.27, 2.94, 16.08], [1.6, 2.94, 16.08], [0.0, 0.0, 17.03], [2.94, 4.27, 17.98], [2.94, 1.6, 17.98], [1.47, 2.94, 18.07], [4.4, 2.94, 18.07], [0.0, 1.6, 18.16], [0.0, 4.27, 18.16], [2.94, -0.0, 19.11], [4.53, 2.94, 20.05], [1.34, 2.94, 20.05], [-0.0, 4.4, 20.14], [-0.0, 1.47, 20.14], [1.34, -0.0, 20.23], [4.53, 5.87, 20.23], [2.94, 2.86, 21.17], [0.01, 1.32, 22.14], [0.02, 4.55, 22.15], [4.39, 0.01, 22.21], [1.48, 0.02, 22.2], [2.92, 4.52, 22.23], [2.93, 1.31, 22.39], [0.12, 2.92, 23.25], [1.61, 5.78, 24.3], [4.23, 5.75, 24.19], [2.91, 1.41, 24.51], [2.92, 4.27, 24.11], [4.34, 2.96, 24.37], [1.69, 2.9, 24.42], [5.84, 5.32, 25.18], [3.45, 1.46, 26.35], [4.62, 2.79, 26.29], [5.49, 4.26, 26.67], [3.52, 1.49, 48.67], [5.14, 4.43, 48.67], [5.77, 2.19, 47.9], [2.89, 5.12, 47.9], [2.2, 2.86, 47.26], [0.6, 5.8, 47.26], [5.14, 2.84, 44.89], [3.54, 5.78, 44.89], [2.87, 2.16, 44.2], [5.81, 5.09, 44.2], [0.59, 1.47, 43.48], [2.2, 4.41, 43.49], [3.52, 1.48, 41.08], [5.13, 4.42, 41.08], [5.8, 2.16, 40.37], [2.86, 5.1, 40.37], [2.21, 2.85, 39.65], [0.6, 5.78, 39.66], [5.15, 2.85, 37.26], [3.54, 5.78, 37.25], [2.87, 2.16, 36.54], [5.81, 5.09, 36.54], [0.59, 1.47, 35.83], [2.2, 4.41, 35.83], [3.52, 1.48, 33.43], [5.13, 4.42, 33.43], [5.8, 2.16, 32.72], [2.86, 5.1, 32.72], [2.19, 2.85, 32.02], [0.6, 5.79, 32.03], [5.1, 2.91, 29.7], [3.52, 5.85, 29.68], [2.83, 2.25, 28.99], [5.78, 5.17, 29.0], [0.57, 1.54, 28.28], [2.2, 4.5, 28.25]], "relaxed_positions_A": [[4.26, 0.4, 7.33], [2.86, 1.28, 7.79], [1.46, 2.32, 7.71], [5.34, 0.04, 8.79], [2.88, 4.18, 9.65], [2.97, 1.54, 9.73], [1.4, 2.93, 9.52], [4.27, 2.96, 9.96], [5.75, 1.64, 9.88], [5.77, 4.27, 9.74], [2.92, 5.75, 10.8], [4.53, 2.96, 11.84], [1.3, 2.95, 11.68], [0.02, 4.4, 11.84], [0.01, 1.48, 11.84], [1.33, 5.87, 11.93], [4.55, 5.86, 11.93], [2.85, 2.93, 12.88], [0.0, 1.34, 13.83], [0.0, 4.53, 13.83], [4.4, 0.0, 13.92], [1.47, 0.0, 13.92], [2.94, 4.53, 14.01], [2.94, 1.34, 14.01], [0.0, 2.94, 14.95], [1.6, 0.0, 15.9], [4.27, 0.0, 15.9], [2.94, 1.47, 15.99], [2.94, 4.4, 15.99], [4.27, 2.94, 16.08], [1.6, 2.94, 16.08], [0.0, 0.0, 17.03], [2.94, 4.27, 17.98], [2.94, 1.6, 17.98], [1.47, 2.94, 18.07], [4.4, 2.94, 18.07], [0.0, 1.6, 18.16], [0.0, 4.27, 18.16], [2.94, 0.0, 19.11], [4.53, 2.94, 20.05], [1.34, 2.94, 20.05], [0.0, 4.4, 20.14], [0.0, 1.47, 20.14], [1.34, 0.0, 20.23], [4.53, 5.87, 20.23], [2.94, 2.89, 21.19], [0.0, 1.31, 22.11], [0.0, 4.53, 22.12], [4.4, -0.0, 22.22], [1.46, -0.01, 22.23], [2.92, 4.52, 22.32], [2.91, 1.31, 22.33], [0.12, 2.91, 23.24], [1.61, 5.82, 24.27], [4.27, 5.83, 24.16], [2.96, 1.46, 24.39], [2.94, 4.33, 24.23], [4.3, 2.9, 24.23], [1.66, 2.92, 24.39], [5.86, 5.45, 25.2], [3.53, 1.58, 26.22], [5.02, 2.51, 26.01], [5.26, 4.23, 26.4], [3.48, 1.55, 48.6], [5.1, 4.48, 48.6], [5.73, 2.25, 47.83], [2.85, 5.18, 47.83], [2.16, 2.92, 47.18], [0.55, 5.85, 47.18], [5.1, 2.9, 44.81], [3.5, 5.83, 44.81], [2.83, 2.21, 44.12], [5.76, 5.15, 44.12], [0.55, 1.53, 43.41], [2.16, 4.47, 43.41], [3.48, 1.53, 41.01], [5.09, 4.47, 41.01], [5.76, 2.22, 40.3], [2.82, 5.15, 40.3], [2.16, 2.91, 39.58], [0.56, 5.84, 39.59], [5.11, 2.9, 37.19], [3.5, 5.83, 37.18], [2.83, 2.21, 36.47], [5.76, 5.15, 36.47], [0.55, 1.53, 35.76], [2.16, 4.47, 35.76], [3.48, 1.53, 33.36], [5.09, 4.47, 33.36], [5.76, 2.22, 32.65], [2.82, 5.15, 32.65], [2.15, 2.91, 31.94], [0.56, 5.85, 31.93], [5.0, 3.03, 29.58], [3.42, 5.96, 29.49], [2.78, 2.35, 28.75], [5.68, 5.26, 28.82], [0.47, 1.64, 28.12], [2.1, 4.59, 28.05]], "largest_force_eV_per_A": 0.071}, "notes_on_the_results": {"warnings": ["CoCr₂O₄'s bare levels, and so the dipole, are those of its partly filled plane, and may be far from a real surface's. So may the line-up, where the crystals hardly bond.", "The comparison with measurements had no search of the whole zone, and took every spin–orbit shift from r²SCAN, so it doesn't test how the edges of CoCr₂O₄ and PdSe₂ are found here.", "Another pair of endings ties with the first, in this ranking or in the potential's alone, so its values could have come first."], "why_null": "Values of bare_ionisation_energy_eV, bare_electron_affinity_eV, work_of_separation_J_per_m2, interface_dipole_eV, other_endings, valence_offset_eV, conduction_offset_eV, shortest_distance_across_A, alignment and bonding that aren't known to be sound are left out."}, "run_times": ["structure search with the learned potential PET-MAD and D3 (99 atoms): 344 s on 16 vCPUs (AMD EPYC).", "r²SCAN+rVV10 potentials and edges of a bulk crystal in our DFT code, 2 runs (12 to 14 atoms): 7 to 11 s each on 16 vCPUs (AMD EPYC).", "HSE06 band edges of a bulk crystal in our DFT code, 2 runs (12 to 14 atoms): 19 to 33 s each on 16 vCPUs (AMD EPYC).", "r²SCAN+rVV10 relaxation of a slab in our DFT code, 6 runs (36 to 99 atoms): 75 to 3,639 s each on 16 vCPUs (AMD EPYC, Intel Xeon).", "r²SCAN+rVV10 single point of a slab in our DFT code, 5 runs (36 to 99 atoms): 37 to 595 s each on 16 vCPUs (AMD EPYC, Intel Xeon).", "HSE06 band edges of CoCr₂O₄, at listed points and over the zone, in our DFT code (14 atoms): 41 s on 16 vCPUs (AMD EPYC).", "HSE06 band edges of PdSe₂, at listed points and over the zone, in our DFT code (12 atoms): 21 s on 16 vCPUs (AMD EPYC).", "HSE06 band edges of PdSe₂ over the zone, without and with spin–orbit coupling, each started from r²SCAN, in our DFT code (12 atoms): 339 s on 16 vCPUs (Intel Xeon)."]}